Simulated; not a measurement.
{"property": "energy of slip along a plane", "host": "AlN", "host_structure": "zinc-blende", "slip": "slip by 1/2[1 -1 0] on (1 1 1), in the shuffle set", "series": ["The slip by 1/2[1 -1 0] on (1 1 1), in the shuffle set in zinc-blende crystals", "Slip in zinc-blende AlN"], "definition": "It's the generalised stacking-fault energy: the excess over the perfect crystal, for each unit of area, as the crystal above a plane slips on that below. Its highest value is the unstable fault energy, and isn't a dislocation's Peierls barrier. On the straight path the atoms and the cell relax only along the normal. Its second half mirrors its first. On the free path they also relax sideways, at right angles to the vector. No atom relaxes along the vector, and the plane keeps its smallest cell, so a lower route may exist.", "method": "r²SCAN, with plane waves and PAW, in a leaning periodic cell of 18 atoms with no vacuum, and one slip plane in its 23 Å. The learned potential PET-MAD mapped 121 shifts, up to 1.1 Å to either side of the straight path. Its lowest route gave the free path's starts. The plane waves faded out smoothly about a cutoff of 510 eV, with Gaussian smearing of 0.05 eV, and energies are taken to zero width. It was relaxed on 9×9×1 (generalised) k-points, and its energy is on 15×15×1 (generalised). The DFT code's search for lower electronic states ran on each final structure, and included magnetic ones. HSE06, PBEsol and LDA repeated the highest points as single points on r²SCAN's structures, at 480, 480 and 480 eV. The structures were scaled by 1.002 for PBEsol and 0.994 for LDA, which brings the pure host to that functional's own volume. HSE06 took the coarser mesh, and its energies add r²SCAN's change from that to the finer one. There is no spin–orbit coupling, and no vibration or temperature. Neighbours are listed out to 2.31 Å, or to 1.22 times the nearest one's distance if that is more.", "known_errors": "The energy of slip hasn't been checked against measurements. Cells half as long again moved six curves' tops by 0.3% on average. A search on a wider grid, with about four times the points, found no lower unbroken path for any of 20 curves drawn at random.", "geometry_r2SCAN": {"vector_in_the_printed_cells_ang": [1.545, -2.676, 0.0], "its_length_ang": 3.09, "gap_between_the_atomic_planes_ang": 1.892}, "straight_path": {"highest_energy_mJ_per_m2": {"r2SCAN": 2695, "HSE06": 2678, "PBEsol": 2403, "LDA": 2502}, "agreement": "The methods agree on the sign. They span 292, or 11% of their mean size.", "its_share_of_the_vector": 0.5, "steepest_slope_r2SCAN_GPa": 28.11, "curve_r2SCAN": {"share_of_the_vector": [0.083, 0.167, 0.25, 0.333, 0.417, 0.5], "energy_mJ_per_m2": [149, 580, 1226, 1936, 2489, 2695], "restoring_stress_GPa": [11.48, 21.58, 27.63, 26.03, 15.6, 0.0], "expansion_along_the_normal_ang": [0.0, 0.01, 0.04, 0.06, 0.09, 0.1], "gap_on_the_mesh_eV": [4.07, 3.92, 3.79, 3.75, 3.8, 3.72], "shortest_distance_across_the_plane_ang": ["Al–N 1.90", "Al–N 1.95", "Al–N 2.02", "Al–N 2.14", "Al–N 2.29", "Al–N 2.46"]}, "at_the_highest_point_r2SCAN": {"on_the_coarser_mesh_mJ_per_m2": 2695, "nearest_inequivalent_atoms": [{"element": "Al", "height_ang": -3.52, "neighbours_ang": "4 N at 1.892", "bader_charge_e": 2.49}, {"element": "N", "height_ang": -1.62, "neighbours_ang": "1 Al at 1.893, 3 Al at 1.906", "bader_charge_e": -2.48}, {"element": "Al", "height_ang": -0.95, "neighbours_ang": "3 N at 1.906", "bader_charge_e": 2.48}, {"element": "N", "height_ang": 0.95, "neighbours_ang": "3 Al at 1.910", "bader_charge_e": -2.47}, {"element": "Al", "height_ang": 1.64, "neighbours_ang": "1 N at 1.892, 3 N at 1.910", "bader_charge_e": 2.48}, {"element": "N", "height_ang": 3.53, "neighbours_ang": "4 Al at 1.892", "bader_charge_e": -2.5}], "cell_ang": [[3.09, 0.0, 0.0], [1.545, 2.676, 0.0], [-0.773, 1.338, 22.813]], "atoms_ang": ["N 1.545 2.676 0.888", "Al 1.545 0.892 1.520", "N 1.545 0.892 3.411", "Al 3.090 1.784 4.043", "N 3.090 1.784 5.935", "Al 1.545 2.676 6.565", "N 1.545 2.676 8.458", "Al 1.545 0.892 9.128", "N 0.773 2.230 11.037", "Al 2.318 3.122 11.718", "N 2.318 3.122 13.610", "Al 2.318 1.338 14.239", "N 2.318 1.338 16.131", "Al 0.773 2.230 16.763", "N 0.773 2.230 18.654", "Al 2.318 3.122 19.286", "N 2.318 3.122 21.177", "Al 2.318 1.338 21.809"]}}, "free_path": "It leapt 2.1 Å sideways between two points, past a ridge that wasn't calculated, so it gives no barrier.", "perfect_crystal_r2SCAN": {"space_group": "F-43m (216)", "unstrained_cell_to_which_the_indices_refer": {"a_ang": 4.37, "b_ang": 4.37, "c_ang": 4.37, "alpha": 90.0, "beta": 90.0, "gamma": 90.0}, "bulk_modulus_at_fixed_shape_and_sites_GPa": 210, "unstrained_gap_eV": 3.94, "atoms": [{"element": "N", "neighbours_ang": "4 Al at 1.892", "bader_charge_e": -2.49}, {"element": "Al", "neighbours_ang": "4 N at 1.892", "bader_charge_e": 2.49}]}, "run_times": ["r²SCAN relaxation of the perfect crystal, in the DFT code (2 atoms): 7 s on 8 vCPUs (AMD EPYC).", "a search of paths of slip on the learned potential PET-MAD (10 atoms): 17 s on 16 vCPUs (AMD EPYC).", "r²SCAN single points of the perfect crystal, in the DFT code (18 atoms): 35 s on 8 vCPUs (Intel Xeon).", "r²SCAN relaxations and single points along a slip, in the DFT code, 3 runs (18 atoms): 102 to 378 s each on 16 vCPUs (AMD EPYC, Intel Xeon).", "HSE06 single points on r²SCAN's structures, in the DFT code (18 atoms): 192 s on 16 vCPUs (Intel Xeon).", "PBEsol search for the perfect crystal's volume, in the DFT code (2 atoms): 5 s on 8 vCPUs (Intel Xeon).", "PBEsol single points on r²SCAN's structures, in the DFT code (18 atoms): 31 s on 16 vCPUs (AMD EPYC).", "LDA search for the perfect crystal's volume, in the DFT code (2 atoms): 5 s on 8 vCPUs (Intel Xeon).", "LDA single points on r²SCAN's structures, in the DFT code (18 atoms): 29 s on 16 vCPUs (AMD EPYC)."]}